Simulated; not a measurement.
{"reaction": "Nb(C2H5)F4 + Zn(C2H5)2 → Nb(C2H5)2F3 + Zn(C2H5)F", "what": "Exchange of ligands in the gas: F on Nb changes places with C2H5 on the Zn of Zn(C2H5)2.", "about": "One reaction of two uncharged molecules in the gas. The first is a precursor for atomic layer or chemical vapour deposition, a fragment of one or the product of its earlier exchanges, and the other a co-reactant, etchant, by-product or radical that it may meet. Such reactions run where doses overlap, and are only analogues of those on a surface. The reaction was listed by rule, so the same pair may react faster in another way, and its molecules may never have been made. Each is taken as a monomer, though some, such as BH3 and many of Al's, dimerise. Formulas show which atoms are joined, and no multiple bonds.", "method": {"program": "PySCF 2.15.1, in Gaussian basis sets with density fitting. Elements beyond Kr have scalar-relativistic core potentials, and lighter ones no relativity.", "search": "The learned potential OrbMol-v2 searched each molecule's shapes, conformers and spins. It sought the path from random guesses with the bonds half made, and by drawing the free molecules together, and followed each saddle down on both sides. Isomers of one complex are taken to interconvert freely.", "structures": "The lowest few forms of each molecule and the lowest path's saddles were relaxed in ωB97X-D3(BJ), in def2-TZVP with def2-SVP on C and H. So were that path's intermediates, and the reactants' complex and the deepest one where the potential binds them by over 34 kJ/mol, in one whole spin. That functional also gave the harmonic vibrations (by finite differences), the dipoles, the Mayer bond orders and the Hirshfeld charges, whose free atoms are spherical, spin-restricted Hartree–Fock ones.", "energies": "Single points on those structures in def2-TZVPD, with no counterpoise correction. ωB97M-V is the main method, and each molecule has the spin that is lowest in it. Open shells are unrestricted, and so is a singlet saddle, pair's complex or molecule with a partly filled d shell, where ωB97X-D3(BJ) finds that lower. Those states were tested for stability only in that functional, from which the others start. The d⁰ molecules of Cr, Ru and Os were tested too, unless a doubt says otherwise, but are taken as open shells only where all four functionals prefer that by 8 kJ/mol or more, since exact exchange favours it. Other singlet molecules are restricted and untested. r²SCAN has no exact exchange, and usually puts barriers too low. Spin–orbit coupling is left out, but for the levels of free O, OH and halogen atoms, which are from separate first-order PBE0 runs in our DFT code.", "CCSD(T)": "On restricted Hartree–Fock orbitals with a frozen core, in def2-TZVPP, plus MP2's change on going to def2-QZVPP. It isn't extrapolated to a complete basis. Transition metals' outer s and p shells, and the d shells of Ga to Br and In to I, are correlated in these valence bases with no counterpoise correction, which overbinds their saddles and complexes (by up to 26 kJ/mol, or 39%, in a few tests in MP2).", "thermal_terms": "Ideal gases at 1 bar, of rigid rotors with unscaled harmonic vibrations, each in one conformer. The entropy of modes under about 100 cm⁻¹ is damped by Grimme's formula. All the methods share these terms.", "rates": "Transition-state theory from the free reactants over each saddle, with Eckart's tunnelling. That is in series with their meeting, as hard spheres 5 Å across, and with the products' parting, by detailed balance with such a meeting (or for a single product, with its falling apart at kT/h). They're forward rates, in the limit of high pressure, with any complex in a steady state. An error of 10 kJ/mol changes one eightfold at 300 °C. The shared entropies' error can be tenfold too, and isn't in the spread."}, "known_errors": ["Against measurements on small molecules, ωB97M-V missed three of our five marks. Its reaction enthalpies are off by 7 kJ/mol on average (8%) in 27 cases with no transition metal, which passed, and by 20 (24%) in 14 with one, which missed. Its 16 rates of abstraction are off threefold on average, which passed. Its 12 other rates are off twentyfold, and their changes between like cases by 106%, which missed. The worst are its only two of transition metals: Ti(NMe2)4 with NH3 is ten million times too slow, for no known reason, and Fe(CO)4 with H2, which changes spin, 20,000 times too fast. Its 20 activation energies are off by 7 kJ/mol (42%), which missed. In that order CCSD(T), which lacks that Ti case, is off by 6%, 16%, elevenfold, eightfold and 21%. Four more cases have no calculated rate. Nearly all the rates are of silanes and germanes, and none is of Mo, W, Ru, Rh or Ir, nor of an exchange between centres, a silylation, an addition to an oxo or a transfer of O.", "In 47 random cases with a rate, most of them small, a separate search from other random starts gave one over ten times higher in 1 (2%), by 300,000 times, and over ten times lower in 2.", "DFT refines only the potential's lowest saddle for a stage, unless that fails. "], "molecules": {"Nb(C2H5)F4": {"spin": "singlet", "reacting_bonds": ["Nb–F 1.85 Å, order 0.94"], "charges_e": ["Nb +1.04"], "dipole_D": 2.14, "symmetry_number": 1}, "Zn(C2H5)2": {"spin": "singlet", "reacting_bonds": ["Zn–C 1.96 Å, order 0.97"], "charges_e": ["Zn +0.48"], "dipole_D": 0.13, "symmetry_number": 2}, "Nb(C2H5)2F3": {"spin": "singlet", "reacting_bonds": ["Nb–C 2.12 Å, order 1.04"], "charges_e": ["Nb +0.91"], "dipole_D": 2.56, "symmetry_number": 1}, "Zn(C2H5)F": {"spin": "singlet", "reacting_bonds": ["Zn–F 1.76 Å, order 0.79"], "charges_e": ["Zn +0.56"], "dipole_D": 2.9, "symmetry_number": 1}}, "reaction_enthalpy_at_298_K_kJ_mol": {"ωB97M-V": 44.1, "PW6B95-D3(BJ)": 39.1, "PBE0-D3(BJ)": 42.8, "r²SCAN-D4": 47.0, "CCSD(T)": 42.4, "range": "7.9 kJ/mol, 18% of their mean size", "signs": "agree"}, "of_which_zero_point_kJ_mol": 1.3, "reaction_entropy_at_298_K_J_mol_K": -16.8, "ωB97M-V_reaction_free_energy_at_1_bar_kJ_mol": {"100 °C": 49.9, "200 °C": 50.8, "300 °C": 51.6, "400 °C": 52.3}, "paths": [{"whole_spin": "singlet", "tries": 128, "path": "The lowest found. A lower one may exist.", "stages": [{"saddle_between": "the reactants' complex and the products' complex, by descents in DFT", "imaginary_mode_cm-1": "52i", "enthalpy_over_the_free_reactants_at_298_K_kJ_mol": {"ωB97M-V": -11.8, "PW6B95-D3(BJ)": -14.5, "PBE0-D3(BJ)": -5.6, "r²SCAN-D4": -15.3, "range": "9.7 kJ/mol, 82% of their mean size", "signs": "agree"}, "of_which_zero_point_kJ_mol": 1.2, "entropy_at_298_K_J_mol_K": -192.2, "parting": ["Nb–F 1.98 Å, order 0.63", "Zn–C 2.08 Å, order 0.56"], "forming": ["Nb–C 2.51 Å, order 0.49", "Zn–F 2.20 Å, order 0.17"], "charge_on_the_first_reactants_atoms_e": -0.13, "structure_Å": "Nb 0.00 0.00 0.00; C -1.81 -0.11 -1.11; H -1.79 -1.14 -1.51; H -2.59 -0.08 -0.32; C -2.06 0.92 -2.20; H -1.28 0.86 -2.98; H -3.03 0.75 -2.69; H -2.05 1.94 -1.79; F 0.78 0.12 -1.81; F -0.07 1.93 0.02; F 0.55 -1.77 0.11; F -0.77 -0.06 1.70; Zn 2.07 1.70 -0.98; C 2.37 0.49 0.68; H 2.83 1.38 1.15; H 1.80 0.08 1.55; C 3.46 -0.51 0.26; H 3.02 -1.41 -0.19; H 4.14 -0.07 -0.49; H 4.08 -0.83 1.11; C 2.83 3.03 -2.18; H 2.71 4.03 -1.72; H 2.20 3.05 -3.10; C 4.30 2.79 -2.55; H 4.69 3.56 -3.24; H 4.95 2.79 -1.66; H 4.44 1.82 -3.05"}], "lowest_complexes_found": [{"what": "the products' complex", "enthalpy_over_the_free_reactants_at_298_K_kJ_mol": {"ωB97M-V": -45.6, "PW6B95-D3(BJ)": -47.8, "PBE0-D3(BJ)": -29.2, "r²SCAN-D4": -35.5, "range": "18.6 kJ/mol, 47% of their mean size", "signs": "agree"}, "entropy_at_298_K_J_mol_K": -200.2, "parting": ["Nb–F 2.14 Å, order 0.37", "Zn–C 4.56 Å, order 0.00"], "forming": ["Nb–C 2.17 Å, order 1.07", "Zn–F 1.97 Å, order 0.37"], "other_bonds_between_the_two": ["F–Zn 2.21 Å, order 0.18", "F–Zn 2.16 Å, order 0.21"], "charge_on_the_first_reactants_atoms_e": -0.17}, {"what": "the reactants' complex", "enthalpy_over_the_free_reactants_at_298_K_kJ_mol": {"ωB97M-V": -22.3, "PW6B95-D3(BJ)": -21.7, "PBE0-D3(BJ)": -13.6, "r²SCAN-D4": -21.7, "range": "8.7 kJ/mol, 44% of their mean size", "signs": "agree"}, "entropy_at_298_K_J_mol_K": -177.1, "parting": ["Nb–F 1.90 Å, order 0.83", "Zn–C 2.00 Å, order 0.82"], "forming": ["Nb–C 2.90 Å, order 0.19", "Zn–F 2.54 Å, order 0.05"], "charge_on_the_first_reactants_atoms_e": -0.02}]}], "rates": {"°C": [100, 200, 300, 400], "log10_rate_constant_cm3_per_molecule_and_s": {"ωB97M-V": [-16.6, -15.4, -15.3, -15.3], "PW6B95-D3(BJ)": [-15.9, -15.0, -15.0, -15.1], "PBE0-D3(BJ)": [-16.5, -15.9, -15.8, -15.8], "r²SCAN-D4": [-17.0, -15.5, -15.0, -15.0], "range": [1.1, 0.9, 0.8, 0.8]}, "ωB97M-V_log10_chance_per_collision": [-7.0, -5.9, -5.8, -5.8], "ωB97M-V_limited_at_300_°C_by": "a saddle", "ωB97M-V_tunnelling_factor_at_the_highest_saddle": [1.0, 1.0, 1.0, 1.0]}, "doubts": ["Some of these results are doubtful; see the notes after them."], "notes_on_the_results": {"doubts": ["Its highest saddle lies below the free reactants in electronic energy, where transition-state theory overstates the rate. No barrier was sought on the way into the complex before it."]}, "run_times": ["search over shapes, conformers and spins, with the learned potential OrbMol-v2, 4 runs (9 to 18 atoms): 17 to 42 s each on 4 vCPUs (AMD EPYC, Intel Xeon).", "ωB97X-D3(BJ) relaxations and vibrations, and single points in four functionals, in PySCF, 3 runs (12 to 18 atoms): 303 to 3,630 s each on 8 vCPUs (AMD EPYC).", "ωB97X-D3(BJ) relaxations and vibrations, and single points in four functionals, in PySCF (9 atoms): 162 s on 4 vCPUs (AMD EPYC).", "search for a reaction's path, with the learned potential OrbMol-v2 (27 atoms): 1,853 s on 16 vCPUs (AMD EPYC).", "ωB97X-D3(BJ) saddle search and vibrations, and single points in four functionals, in PySCF (27 atoms): 12,024 s on 16 vCPUs (AMD EPYC).", "ωB97X-D3(BJ) relaxation of a complex, its vibrations, and single points in four functionals, in PySCF, 2 runs (27 atoms): 5,208 to 5,708 s each on 16 vCPUs (AMD EPYC).", "CCSD(T) in a triple-zeta basis, and MP2 in that and a quadruple-zeta one, in PySCF, 2 runs (12 to 15 atoms): 1,480 to 1,568 s each on 16 vCPUs (AMD EPYC, Intel Xeon).", "CCSD(T) in a triple-zeta basis, and MP2 in that and a quadruple-zeta one, in PySCF (18 atoms): 4,432 s on 32 vCPUs (Intel Xeon).", "CCSD(T) in a triple-zeta basis, and MP2 in that and a quadruple-zeta one, in PySCF (9 atoms): 430 s on 8 vCPUs (AMD EPYC)."]}